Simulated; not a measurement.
{"series": "Wet etching by HF with H₃O⁺, with 3 further water molecules: MO₂(OH)–NHMO₂OH", "what_changes": "the element M", "about": "These values are gathered from the members' own records, and the series may have further members that aren't given here. A pair of members is compared in the methods that have both. The methods disagree on it if two put it in opposite orders, each by more than any stated margin, and it's otherwise too close to tell if one is within that margin. Signs are counted likewise. A percentage is null where the mean size is within the margin. Agreement between methods doesn't show that they're right.", "quantities": [{"quantity": "the free-energy barrier at 25 °C, in kJ/mol, as the largest rise from the separate reactants, their complex or an intermediate", "methods_and_checks": ["Each cluster is a free molecule, whose name gives the bond that breaks after a dash, or as atoms 1 and 2 of its SMILES, and one step's rate isn't a film's etch rate. The functionals' values are def2-TZVPD single points by PySCF 2.15.1, in SMD water unless another continuum is named, on B3LYP-D4's structures, which a learned potential proposed, and with B3LYP-D4's vibrations. Any CCSD(T) is Psi4 1.11's DLPNO, with MP2's correction to the basis limit and ωB97M-V's solvation. The separate reactants are the cluster alone, and the etchant with its waters, each at 1 mol/L but for water, which is pure. Every method's barrier is along the path whose top is the lowest found by ωB97M-V, though it may start from a minimum beside that path, and every method's highest free energy is on that same path, which needn't be the lowest by the other methods. These calculations missed their check against measurements. ωB97M-V's barriers are 13 kJ/mol (17%) off on average for molecules in water, and order 49 of 53 clearly different pairs rightly, but its differences are about as far off as the measured ones are large. Against films' etch rates it's 27 kJ/mol (30%) off for Si, Ge and their compounds, and 44 (54%) too low for metals' oxides. It orders only 24 of 35 clear pairs of films rightly, and wrongly makes nitride faster than silica in dilute HF, and Ge slower than Si in H₂O₂.", "A metal starts with at most four neighbours here, fewer than it has in many solids, and so may react far more easily than its film. Its levels include its uptake of water, which is taken to be fast, so they aren't like for like with a nonmetal's. It can take up only the case's own few waters, which it shares with any second metal, so it may still have too few.", "The etchant's parts start together, and the cost of bringing them together from a dilute bath is left out."], "members": [{"member": "MoO₂(OH)–NHMoO₂OH", "note": "Binding first. Its zero leaves out the coming together of HF and H₃O⁺ from a dilute bath, whose free energy is +21 kJ/mol by ωB97M-V at 1 mol/L, from three waters round each.", "ωB97M-V": 35.6, "PBE0-D3(BJ)": 28.8, "r²SCAN-D4": 27.2, "LC-ωPBE-D3(BJ)": 38.3, "ωB97M-V in C-PCM": 40.6}, {"member": "WO₂(OH)–NHWO₂OH", "note": "Binding first. Its zero leaves out the coming together of HF and H₃O⁺ from a dilute bath, whose free energy is +21 kJ/mol by ωB97M-V at 1 mol/L, from three waters round each.", "ωB97M-V": 30.9, "PBE0-D3(BJ)": 27.2, "r²SCAN-D4": 22.7, "LC-ωPBE-D3(BJ)": 33.6, "ωB97M-V in C-PCM": 23.3}], "agreement": {"margin": 4.0, "all methods": {"on_each_member's_sign": {"agree": 2, "disagree": 0}, "on_each_pair's_order": {"agree": 0, "disagree": 0, "too_close_to_tell": 1}}, "PBE0-D3(BJ) against ωB97M-V": {"on_each_member's_sign": {"agree": 2, "disagree": 0}, "on_each_pair's_order": {"agree": 0, "disagree": 0, "too_close_to_tell": 1}, "mean_difference": -5.25, "mean_absolute_difference_as_percent_of_the_mean_size": 15.8, "mean_absolute_difference_in_changes_between_members_as_percent_of_their_mean_size": 66.0}, "r²SCAN-D4 against ωB97M-V": {"on_each_member's_sign": {"agree": 2, "disagree": 0}, "on_each_pair's_order": {"agree": 1, "disagree": 0}, "mean_difference": -8.3, "mean_absolute_difference_as_percent_of_the_mean_size": 25.0, "mean_absolute_difference_in_changes_between_members_as_percent_of_their_mean_size": 4.3}, "LC-ωPBE-D3(BJ) against ωB97M-V": {"on_each_member's_sign": {"agree": 2, "disagree": 0}, "on_each_pair's_order": {"agree": 1, "disagree": 0}, "mean_difference": 2.7, "mean_absolute_difference_as_percent_of_the_mean_size": 8.1, "mean_absolute_difference_in_changes_between_members_as_percent_of_their_mean_size": 0.0}, "ωB97M-V in C-PCM against ωB97M-V": {"on_each_member's_sign": {"agree": 2, "disagree": 0}, "on_each_pair's_order": {"agree": 1, "disagree": 0}, "mean_difference": -1.3, "mean_absolute_difference_as_percent_of_the_mean_size": 18.9, "mean_absolute_difference_in_changes_between_members_as_percent_of_their_mean_size": 268.1}}}, {"quantity": "the path's highest free energy above the separate reactants at 25 °C, in kJ/mol", "methods_and_checks": ["Each cluster is a free molecule, whose name gives the bond that breaks after a dash, or as atoms 1 and 2 of its SMILES, and one step's rate isn't a film's etch rate. The functionals' values are def2-TZVPD single points by PySCF 2.15.1, in SMD water unless another continuum is named, on B3LYP-D4's structures, which a learned potential proposed, and with B3LYP-D4's vibrations. Any CCSD(T) is Psi4 1.11's DLPNO, with MP2's correction to the basis limit and ωB97M-V's solvation. The separate reactants are the cluster alone, and the etchant with its waters, each at 1 mol/L but for water, which is pure. Every method's barrier is along the path whose top is the lowest found by ωB97M-V, though it may start from a minimum beside that path, and every method's highest free energy is on that same path, which needn't be the lowest by the other methods. These calculations missed their check against measurements. ωB97M-V's barriers are 13 kJ/mol (17%) off on average for molecules in water, and order 49 of 53 clearly different pairs rightly, but its differences are about as far off as the measured ones are large. Against films' etch rates it's 27 kJ/mol (30%) off for Si, Ge and their compounds, and 44 (54%) too low for metals' oxides. It orders only 24 of 35 clear pairs of films rightly, and wrongly makes nitride faster than silica in dilute HF, and Ge slower than Si in H₂O₂.", "A metal starts with at most four neighbours here, fewer than it has in many solids, and so may react far more easily than its film. Its levels include its uptake of water, which is taken to be fast, so they aren't like for like with a nonmetal's. It can take up only the case's own few waters, which it shares with any second metal, so it may still have too few.", "The etchant's parts start together, and the cost of bringing them together from a dilute bath is left out."], "members": [{"member": "MoO₂(OH)–NHMoO₂OH", "ωB97M-V": 6.2, "PBE0-D3(BJ)": 27.7, "r²SCAN-D4": 11.8, "LC-ωPBE-D3(BJ)": 6.1, "ωB97M-V in C-PCM": -3.1}, {"member": "WO₂(OH)–NHWO₂OH", "ωB97M-V": -36.0, "PBE0-D3(BJ)": -8.6, "r²SCAN-D4": -31.1, "LC-ωPBE-D3(BJ)": -38.0, "ωB97M-V in C-PCM": -63.8}], "agreement": {"margin": 4.0, "all methods": {"on_each_member's_sign": {"agree": 1, "disagree": 0, "too_close_to_tell": 1}, "on_each_pair's_order": {"agree": 1, "disagree": 0}}, "PBE0-D3(BJ) against ωB97M-V": {"on_each_member's_sign": {"agree": 2, "disagree": 0}, "on_each_pair's_order": {"agree": 1, "disagree": 0}, "mean_difference": 24.4, "mean_absolute_difference_as_percent_of_the_mean_size": 115.9, "mean_absolute_difference_in_changes_between_members_as_percent_of_their_mean_size": 14.0}, "r²SCAN-D4 against ωB97M-V": {"on_each_member's_sign": {"agree": 2, "disagree": 0}, "on_each_pair's_order": {"agree": 1, "disagree": 0}, "mean_difference": 5.25, "mean_absolute_difference_as_percent_of_the_mean_size": 24.9, "mean_absolute_difference_in_changes_between_members_as_percent_of_their_mean_size": 1.7}, "LC-ωPBE-D3(BJ) against ωB97M-V": {"on_each_member's_sign": {"agree": 2, "disagree": 0}, "on_each_pair's_order": {"agree": 1, "disagree": 0}, "mean_difference": -1.05, "mean_absolute_difference_as_percent_of_the_mean_size": 5.0, "mean_absolute_difference_in_changes_between_members_as_percent_of_their_mean_size": 4.5}, "ωB97M-V in C-PCM against ωB97M-V": {"on_each_member's_sign": {"agree": 1, "disagree": 0, "too_close_to_tell": 1}, "on_each_pair's_order": {"agree": 1, "disagree": 0}, "mean_difference": -18.5, "mean_absolute_difference_as_percent_of_the_mean_size": 87.9, "mean_absolute_difference_in_changes_between_members_as_percent_of_their_mean_size": 43.8}}}]}